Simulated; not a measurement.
{"material": "I-42d AgInS₂(101) on P6₃/mmc InGaO₃(0001)", "family": "junctions of semiconductors and insulators", "design": {"substrate": "InGaO3", "film": "AgInS2", "fit": 1}, "method": "One abrupt interface between two stoichiometric slabs in vacuum, at 0 K, with the film strained to the substrate. Indices are on the axes of each space group's standard setting. Each crystal was relaxed beforehand in r²SCAN+rVV10 in VASP. The learned potential PET-MAD ranked its faces and endings, and with D3 chose the arrangement, and but for magnetic metals and some other magnets set the film's thinning and inner displacements and each slab's far face, which DFT holds as they are. r²SCAN+rVV10 in our DFT code (PAW, 480 eV, dipole correction) relaxed up to 6 Å on each side of the interface, and the same atoms of each slab alone, for up to three pairs of endings. The values are those of the pair with the highest work of separation less the cost of its two cuts, which is the potential's less what the bare slabs gain in DFT. Band edges are those of the unstrained bulk crystals in HSE06, plus any spin–orbit shift from r²SCAN in VASP, lined up by the atoms' potentials in each slab's middle, and followed to the interface along any field there.", "check_against_measurements": {"summary": "The valence offsets were compared with published measurements on 103 pairs, whatever face was measured, and the conduction offsets on 40, many of them derived from measured gaps. They were 0.91 and 0.93 eV off (root mean square). Half of the valence offsets were within 0.38 eV, but 19 missed by over 1 eV, and the worst by 3.9 eV. Sorted afterwards, those with a face that is said to be made neutral by a partly filled plane, or with a warning of a field, did no better than predicting no change, and those with a gap of over 6 eV were about 1.2 eV off. The work and the dipole are unchecked. About a fifth of the library was added after this comparison: most of its magnets, ordered alloys and semimetals, every crystal of over 24 atoms, and those with Pr, Nd or a noble gas.", "properties": {"valence offset": {"bar": "missed, with a mean error in a change of 0.92 eV, against a bar of 0.35 and 1.76 for predicting no change", "least_change_taken_as_resolved": "0.95 eV"}, "conduction offset": {"bar": "missed, with a mean error in a change of 0.70 eV, against a bar of 0.35 and 1.42 for predicting no change", "least_change_taken_as_resolved": "0.95 eV"}}}, "known_limit": "Our DFT code often warns that a k-mesh, which is shifted off Γ, lacks the crystal's symmetry. For 107 bulk crystals with that warning, the HSE06 gaps were within 0.1 eV of VASP's. Its effect on the slabs is untested.", "warnings": ["Nothing tests how far the two crystals would react in time, or whether this interface could be grown. Other faces, endings or oxygen contents can give very different values."], "caution": "Some of these results are doubtful; see the notes after them.", "substrate": {"formula": "InGaO3", "space_group": "P6_3/mmc", "lattice_lengths_A": [3.322, 3.322, 12.027], "face": "(0001)", "cells_in_the_ending": 2, "outer_planes_before_relaxing": "GaO, O₂ at 2.0 Å", "on_the_relaxed_bare_face": "each element's outermost atom lies at a depth of 0.0 Å for O, 0.7 Å for Ga and 3.5 Å for In", "hse06_gap_eV": 3.3, "r2scan_rvv10_gap_without_spin_orbit_coupling_eV": 2.19, "spin_orbit_coupling_included": true, "bare_ionisation_energy_eV": 8.01, "bare_electron_affinity_eV": 4.71}, "film": {"formula": "AgInS2", "space_group": "I-42d", "lattice_lengths_A": [5.877, 5.877, 11.228], "face": "(101)", "cells_in_the_ending": 1, "outer_planes_before_relaxing": "S, In at 0.6 Å, S at 1.2 Å, In at 1.9 Å", "on_the_relaxed_bare_face": "each element's outermost atom lies at a depth of 0.0 Å for S, 1.2 Å for In and 2.9 Å for Ag", "note": "The lattice lengths are the unstrained crystal's, and the bare levels the strained film's.", "hse06_gap_eV": 1.45, "r2scan_rvv10_gap_without_spin_orbit_coupling_eV": 0.78, "spin_orbit_coupling_included": true, "bare_ionisation_energy_eV": 6.47, "bare_electron_affinity_eV": 5.02}, "fit": "2 cells of AgInS₂(101) on 8 of InGaO₃(0001), with [010] along [01-10], in 76.4 Å² and 200 atoms; the film is strained by +4.8% and −2.1% in the plane and −1.2% along its normal", "values": {"valence_offset_eV": 2.34, "conduction_offset_eV": 0.5, "work_of_separation_J_per_m2": 0.96, "shortest_distance_across_A": 2.02, "interface_dipole_eV": 0.8, "alignment": "staggered (type II), with the lower conduction edge in InGaO₃ and the higher valence edge in AgInS₂"}, "standard_errors": {}, "definitions": {"valence_offset_eV": "The film's valence edge less the substrate's.", "conduction_offset_eV": "The film's conduction edge less the substrate's.", "work_of_separation_J_per_m2": "The energy to part the interface into two relaxed slabs, with the film still strained.", "shortest_distance_across_A": "The shortest distance between an atom of the substrate and one of the film.", "interface_dipole_eV": "How far joining raises the film's levels against the substrate's, from where a common vacuum level puts them."}, "search": ["the learned potential PET-MAD, with D3's dispersion, relaxed 32 placings of 2 pairs of endings, and has a work of separation of 0.95 J/m² for this one", "InGaO₃(0001) is made neutral by a partly filled outer plane, and ends, before relaxing and in 2 cells of its face, in GaO, O₂ at 2.0 Å", "AgInS₂ ends, before relaxing and in one cell of its face, in S, In at 0.6 Å, S at 1.2 Å, In at 1.9 Å"], "other_endings": ["in the same DFT with AgInS₂ ending in Ag, S at 0.7 Å, Ag at 1.3 Å, S at 2.0 Å, which ranks 0.47 J/m² behind: valence offset +1.48 eV, conduction offset −0.36 eV, dipole −0.25 eV and work of separation 0.49 J/m², with a bare ionisation energy of 6.28 eV for AgInS₂ and Ag–O nearest across (its joined cell's furthest atom, of Ag, moved 2.26 Å; less sure, for a rearranged joined cell, a rearranged bare slab and the start of a reaction or of mixing)"], "bonding": "shortest distance across 2.02 Å (In–O, the film's atom first); contacts within 1.17 times their covalent radii and 0.7 Å of both atoms' shortest: In–O 3.9 per nm² at 2.02–2.37 Å, S–Ga 3.9 per nm² at 2.21–2.36 Å", "structure": {"cell_A": [[-4.982, -2.877, 0.0], [6.643, -11.506, 0.0], [0.0, 0.0, 57.6]], "symbols": "Ga O O O In In O O Ga O Ga O O O In In O O Ga O Ga O O O In In O O O Ga Ga O O O In In O O Ga O Ga O O O In In O O Ga O Ga O O O In In O O O Ga Ga O O O In In O O Ga O Ga O O O In In O O Ga O Ga O O O In In O O O Ga Ga O O O In In O O Ga O Ga O O O In In O O Ga O Ga O O O In In O O O Ga Ag S Ag S In S In S Ag S Ag S In S In S Ag S Ag S In S In S Ag S Ag S In S In S Ag S Ag S In S In S Ag S Ag S In S In S Ag S Ag S In S In S Ag S Ag S In S In S Ag S Ag S In S In S Ag S Ag S In S In S", "substrate_atoms": 120, "positions_from_the_learned_potential_A": [[2.03, -10.34, 7.46], [1.26, -8.86, 6.76], [3.28, -7.69, 9.32], [1.7, -10.52, 9.24], [4.94, -8.65, 10.28], [1.69, -8.61, 10.44], [1.65, -6.72, 11.44], [0.01, -9.58, 11.37], [1.66, -6.71, 13.36], [4.98, -8.63, 13.36], [-0.0, -9.59, 13.36], [1.66, -8.63, 13.36], [1.66, -6.71, 15.32], [-0.0, -9.59, 15.32], [4.98, -8.63, 16.37], [1.66, -8.63, 16.37], [3.32, -7.67, 17.42], [1.66, -10.55, 17.42], [3.32, -7.67, 19.37], [4.98, -8.63, 19.37], [1.66, -10.55, 19.37], [1.66, -8.63, 19.37], [3.34, -7.67, 21.34], [1.74, -10.49, 21.41], [0.03, -11.49, 22.13], [1.7, -8.58, 22.49], [1.69, -6.7, 23.44], [0.05, -9.56, 23.59], [4.56, -8.35, 26.04], [-0.21, -9.55, 25.41], [0.37, -7.46, 7.46], [-0.4, -5.99, 6.76], [1.62, -4.82, 9.32], [0.04, -7.65, 9.24], [3.28, -5.78, 10.28], [0.03, -5.73, 10.44], [-0.01, -3.84, 11.44], [-1.65, -6.7, 11.37], [-0.0, -3.84, 13.36], [3.32, -5.75, 13.36], [-1.66, -6.71, 13.36], [-0.0, -5.75, 13.36], [-0.0, -3.84, 15.32], [-1.66, -6.71, 15.32], [3.32, -5.75, 16.37], [-0.0, -5.75, 16.37], [1.66, -4.79, 17.42], [-0.0, -7.67, 17.42], [1.66, -4.79, 19.37], [3.32, -5.75, 19.37], [-0.0, -7.67, 19.37], [-0.0, -5.75, 19.37], [1.72, -4.82, 21.3], [-0.0, -7.71, 21.37], [3.31, -5.76, 22.39], [0.05, -5.72, 22.38], [0.03, -3.83, 23.34], [-1.63, -6.69, 23.44], [-1.66, -8.44, 25.75], [-1.69, -6.66, 25.25], [-1.29, -4.58, 7.46], [-2.06, -3.11, 6.76], [-0.04, -1.94, 9.32], [-1.62, -4.77, 9.24], [1.62, -2.9, 10.28], [-1.63, -2.86, 10.44], [4.97, -12.47, 11.44], [-3.31, -3.83, 11.37], [-1.66, -0.96, 13.36], [1.66, -2.88, 13.36], [-3.32, -3.84, 13.36], [-1.66, -2.88, 13.36], [-1.66, -0.96, 15.32], [-3.32, -3.84, 15.32], [1.66, -2.88, 16.37], [-1.66, -2.88, 16.37], [-0.0, -1.92, 17.42], [-1.66, -4.79, 17.42], [-0.0, -1.92, 19.37], [1.66, -2.88, 19.37], [-1.66, -4.79, 19.37], [-1.66, -2.88, 19.37], [-0.02, -1.89, 21.29], [-1.69, -4.8, 21.34], [1.61, -2.91, 22.24], [-1.63, -2.87, 22.44], [4.99, -12.44, 23.41], [-3.36, -3.94, 23.44], [-3.21, -5.82, 25.89], [-3.44, -4.15, 25.24], [-2.95, -1.71, 7.46], [2.93, -11.74, 6.76], [4.94, -10.57, 9.32], [3.36, -13.4, 9.24], [6.6, -11.53, 10.28], [3.35, -11.49, 10.44], [3.31, -9.59, 11.44], [1.67, -12.46, 11.37], [3.32, -9.59, 13.36], [0.0, 0.0, 13.36], [1.66, -12.46, 13.36], [3.32, -11.51, 13.36], [3.32, -9.59, 15.32], [1.66, -12.46, 15.32], [0.0, 0.0, 16.37], [3.32, -11.51, 16.37], [4.98, -10.55, 17.42], [3.32, -13.42, 17.42], [4.98, -10.55, 19.37], [0.0, 0.0, 19.37], [3.32, -13.42, 19.37], [3.32, -11.51, 19.37], [4.95, -10.55, 21.29], [3.25, -13.43, 21.41], [6.58, -11.52, 22.36], [3.34, -11.54, 22.48], [3.51, -9.61, 23.53], [1.37, -12.45, 23.57], [-3.3, -2.57, 25.96], [4.93, -9.72, 24.81], [-0.81, -2.93, 50.23], [2.76, -6.84, 50.84], [-1.63, -7.76, 49.49], [1.3, -3.21, 49.18], [2.23, -7.9, 48.71], [0.06, -6.89, 47.93], [0.18, -4.48, 47.34], [-2.03, -3.52, 46.74], [-1.04, -8.29, 46.07], [1.72, -4.35, 45.41], [-3.05, -4.77, 44.75], [0.57, -7.97, 44.08], [0.79, -5.57, 43.46], [-1.37, -4.5, 42.83], [-0.39, -9.28, 42.22], [2.4, -5.4, 41.6], [-2.46, -5.82, 40.92], [1.12, -9.07, 40.26], [1.33, -6.61, 39.6], [-0.86, -5.5, 38.94], [-0.64, -3.09, 38.32], [3.02, -6.34, 37.69], [-1.82, -6.81, 37.07], [0.98, -2.92, 36.45], [1.92, -7.66, 35.78], [-0.31, -6.6, 35.12], [-0.09, -4.14, 34.46], [3.52, -7.34, 33.79], [-1.24, -7.81, 33.17], [1.59, -3.87, 32.54], [-3.25, -4.34, 31.93], [0.39, -7.69, 31.29], [0.56, -5.23, 30.61], [-1.64, -4.2, 30.07], [-0.14, -8.97, 29.11], [2.47, -5.05, 28.93], [-2.58, -5.55, 28.14], [1.31, -8.68, 27.02], [1.69, -6.21, 26.92], [-0.48, -5.22, 26.49], [0.02, -10.12, 50.23], [-3.05, -2.52, 50.84], [4.18, -12.07, 49.49], [2.13, -10.4, 49.18], [-3.58, -3.59, 48.71], [5.87, -11.21, 47.93], [1.01, -11.67, 47.34], [3.78, -7.84, 46.74], [-1.87, -1.1, 46.07], [2.55, -11.54, 45.41], [2.76, -9.09, 44.75], [-0.26, -0.78, 44.08], [1.62, -12.76, 43.46], [4.44, -8.81, 42.83], [-1.22, -2.09, 42.22], [3.23, -12.59, 41.6], [3.35, -10.13, 40.92], [0.29, -1.88, 40.26], [2.16, -13.8, 39.6], [4.95, -9.81, 38.94], [0.19, -10.29, 38.32], [-2.8, -2.03, 37.69], [4.0, -11.13, 37.07], [1.81, -10.11, 36.45], [-3.89, -3.34, 35.78], [5.51, -10.91, 35.12], [0.74, -11.33, 34.46], [-2.29, -3.02, 33.79], [4.57, -12.13, 33.17], [2.42, -11.06, 32.54], [2.57, -8.65, 31.93], [-0.48, -0.47, 31.35], [0.98, -12.4, 30.92], [3.99, -8.42, 29.81], [-2.02, -1.73, 29.56], [2.62, -11.89, 28.95], [3.52, -9.74, 27.73], [0.15, -1.76, 28.18], [2.14, -13.82, 27.55], [4.84, -11.3, 26.35]], "relaxed_positions_A": [[2.03, -10.34, 7.46], [1.26, -8.86, 6.76], [3.28, -7.69, 9.32], [1.7, -10.52, 9.24], [4.94, -8.65, 10.28], [1.69, -8.61, 10.44], [1.65, -6.72, 11.44], [0.01, -9.58, 11.37], [1.66, -6.71, 13.36], [4.98, -8.63, 13.36], [0.0, -9.59, 13.36], [1.66, -8.63, 13.36], [1.66, -6.71, 15.32], [0.0, -9.59, 15.32], [4.98, -8.63, 16.37], [1.66, -8.63, 16.37], [3.32, -7.67, 17.42], [1.66, -10.55, 17.42], [3.32, -7.67, 19.37], [4.98, -8.63, 19.37], [1.66, -10.55, 19.37], [1.66, -8.63, 19.37], [3.33, -7.66, 21.33], [1.74, -10.49, 21.39], [0.02, -11.49, 22.13], [1.7, -8.58, 22.5], [1.68, -6.71, 23.44], [0.05, -9.56, 23.57], [4.58, -8.34, 26.03], [-0.18, -9.53, 25.41], [0.37, -7.46, 7.46], [-0.4, -5.99, 6.76], [1.62, -4.82, 9.32], [0.04, -7.65, 9.24], [3.28, -5.78, 10.28], [0.03, -5.73, 10.44], [-0.01, -3.84, 11.44], [-1.65, -6.7, 11.37], [0.0, -3.84, 13.36], [3.32, -5.75, 13.36], [-1.66, -6.71, 13.36], [0.0, -5.75, 13.36], [0.0, -3.84, 15.32], [-1.66, -6.71, 15.32], [3.32, -5.75, 16.37], [0.0, -5.75, 16.37], [1.66, -4.79, 17.42], [0.0, -7.67, 17.42], [1.66, -4.79, 19.37], [3.32, -5.75, 19.37], [0.0, -7.67, 19.37], [0.0, -5.75, 19.37], [1.72, -4.82, 21.29], [-0.0, -7.72, 21.36], [3.31, -5.76, 22.41], [0.05, -5.73, 22.38], [0.03, -3.83, 23.33], [-1.63, -6.69, 23.42], [-1.64, -8.44, 25.72], [-1.67, -6.64, 25.24], [-1.29, -4.58, 7.46], [-2.06, -3.11, 6.76], [-0.04, -1.94, 9.32], [-1.62, -4.77, 9.24], [1.62, -2.9, 10.28], [-1.63, -2.86, 10.44], [4.97, -12.47, 11.44], [-3.31, -3.83, 11.37], [-1.66, -0.96, 13.36], [1.66, -2.88, 13.36], [-3.32, -3.84, 13.36], [-1.66, -2.88, 13.36], [-1.66, -0.96, 15.32], [-3.32, -3.84, 15.32], [1.66, -2.88, 16.37], [-1.66, -2.88, 16.37], [0.0, -1.92, 17.42], [-1.66, -4.79, 17.42], [0.0, -1.92, 19.37], [1.66, -2.88, 19.37], [-1.66, -4.79, 19.37], [-1.66, -2.88, 19.37], [-0.02, -1.89, 21.28], [-1.69, -4.8, 21.32], [1.61, -2.91, 22.25], [-1.64, -2.88, 22.46], [4.99, -12.45, 23.41], [-3.37, -3.95, 23.44], [-3.2, -5.84, 25.86], [-3.51, -4.17, 25.25], [-2.95, -1.71, 7.46], [2.93, -11.74, 6.76], [4.94, -10.57, 9.32], [3.36, -13.4, 9.24], [6.6, -11.53, 10.28], [3.35, -11.49, 10.44], [3.31, -9.59, 11.44], [1.67, -12.46, 11.37], [3.32, -9.59, 13.36], [0.0, 0.0, 13.36], [1.66, -12.46, 13.36], [3.32, -11.51, 13.36], [3.32, -9.59, 15.32], [1.66, -12.46, 15.32], [0.0, 0.0, 16.37], [3.32, -11.51, 16.37], [4.98, -10.55, 17.42], [3.32, -13.42, 17.42], [4.98, -10.55, 19.37], [0.0, 0.0, 19.37], [3.32, -13.42, 19.37], [3.32, -11.51, 19.37], [4.95, -10.55, 21.28], [3.25, -13.43, 21.4], [6.58, -11.53, 22.37], [3.33, -11.54, 22.49], [3.51, -9.6, 23.52], [1.37, -12.44, 23.56], [-3.37, -2.55, 25.89], [4.93, -9.7, 24.81], [-0.79, -2.93, 50.23], [2.78, -6.83, 50.84], [-1.61, -7.75, 49.49], [1.32, -3.21, 49.18], [2.25, -7.9, 48.71], [0.08, -6.89, 47.93], [0.2, -4.47, 47.34], [-2.01, -3.52, 46.74], [-1.02, -8.29, 46.07], [1.74, -4.35, 45.41], [-3.03, -4.77, 44.74], [0.59, -7.97, 44.08], [0.81, -5.56, 43.46], [-1.35, -4.5, 42.83], [-0.37, -9.28, 42.21], [2.42, -5.39, 41.59], [-2.44, -5.81, 40.92], [1.14, -9.07, 40.26], [1.36, -6.61, 39.6], [-0.84, -5.49, 38.93], [-0.62, -3.09, 38.31], [3.04, -6.34, 37.68], [-1.8, -6.81, 37.07], [1.0, -2.92, 36.45], [1.94, -7.65, 35.78], [-0.28, -6.59, 35.12], [-0.07, -4.13, 34.45], [3.54, -7.33, 33.79], [-1.22, -7.81, 33.17], [1.61, -3.86, 32.54], [-3.22, -4.33, 31.92], [0.41, -7.69, 31.28], [0.58, -5.22, 30.62], [-1.63, -4.2, 30.04], [-0.13, -8.95, 29.11], [2.47, -5.06, 28.9], [-2.58, -5.56, 28.13], [1.32, -8.66, 27.01], [1.69, -6.19, 26.87], [-0.47, -5.19, 26.45], [0.04, -10.12, 50.23], [-3.03, -2.52, 50.84], [4.2, -12.07, 49.49], [2.15, -10.4, 49.18], [-3.56, -3.59, 48.71], [5.89, -11.2, 47.93], [1.03, -11.66, 47.34], [3.8, -7.84, 46.74], [-1.85, -1.1, 46.07], [2.57, -11.54, 45.41], [2.78, -9.08, 44.74], [-0.24, -0.77, 44.08], [1.64, -12.76, 43.46], [4.47, -8.81, 42.83], [-1.2, -2.09, 42.21], [3.26, -12.58, 41.59], [3.37, -10.13, 40.92], [0.31, -1.87, 40.26], [2.19, -13.8, 39.6], [4.97, -9.81, 38.93], [0.21, -10.28, 38.31], [-2.78, -2.02, 37.68], [4.02, -11.12, 37.07], [1.83, -10.11, 36.45], [-3.87, -3.34, 35.78], [5.53, -10.91, 35.12], [0.76, -11.33, 34.45], [-2.27, -3.02, 33.79], [4.6, -12.12, 33.17], [2.44, -11.05, 32.54], [2.59, -8.65, 31.92], [-0.46, -0.48, 31.32], [1.0, -12.4, 30.92], [4.0, -8.42, 29.81], [-1.98, -1.73, 29.53], [2.64, -11.9, 28.95], [3.53, -9.75, 27.75], [0.14, -1.76, 28.07], [2.13, -13.79, 27.53], [4.82, -11.3, 26.33]], "largest_force_eV_per_A": 0.062}, "notes_on_the_results": {"warnings": ["InGaO₃'s bare levels, and so the dipole, are those of its partly filled plane, and may be far from a real surface's. So may the line-up, where the crystals hardly bond.", "The joined cell has rearranged, moving an atom of Ga in InGaO₃ by 1.8 Å and an atom of S in AgInS₂ by 1.8 Å, and another search could end elsewhere.", "The crystals have begun to react or mix, and the values include that. These atoms have lost at least half of their shortest bonds to their own crystal, and are bonded to the other: 1 O of InGaO₃ (from Ga to In)."]}, "run_times": ["structure search with the learned potential PET-MAD and D3 (200 atoms): 780 s on 16 vCPUs (AMD EPYC).", "r²SCAN+rVV10 potentials and edges of a bulk crystal in our DFT code, 2 runs (8 to 10 atoms): 6 to 7 s each on 16 vCPUs (AMD EPYC).", "HSE06 band edges of a bulk crystal in our DFT code, 2 runs (8 to 10 atoms): 8 to 20 s each on 16 vCPUs (AMD EPYC).", "r²SCAN+rVV10 relaxation of a slab in our DFT code, 5 runs (80 to 200 atoms): 72 to 1,014 s each on 16 vCPUs (AMD EPYC, Intel Xeon).", "r²SCAN+rVV10 single point of a slab in our DFT code, 5 runs (80 to 200 atoms): 62 to 398 s each on 16 vCPUs (AMD EPYC, Intel Xeon)."]}